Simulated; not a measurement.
{"formula": "Ba2BeO3", "space_group": "Cmce", "property": "relaxed structure and formation energy", "method": {"name": "r²SCAN", "program": "dft", "known_error": "On oxides and halides in our tests, it missed measured formation enthalpies by 0.07 eV per atom and volumes by 1% on average. Its competing phases and elements may have used any of our builds. Put on one zero, their energies agreed within 0.13 meV per atom in nine of ten, but about one magnetic run in fifty ended in another state."}, "notes": ["A learned potential took the relaxation's first steps, and DFT finished it. No distortion of lower symmetry was looked for, except any that an order of spins or orbitals brings, so the crystal may be unstable against one.", "The hull is built from a list of measured and predicted phases of these elements, in the same method. Most of those were relaxed by a learned potential and then loosely by DFT, which in a few left the potential's cell as it was.", "A label such as Ba1 counts that element's sites, in the structure's order.", "The formation energy is relative to bcc Ba, hcp Be and O₂ molecules.", "Our list of phases has no other structure of this formula, so none was compared.", "The gap in r²SCAN is typically 20 to 30% too narrow, by our tests."], "values": {"formation_energy_eV_per_atom": -2.825, "energy_above_hull_meV_per_atom": 52, "cohesive_energy_eV_per_atom": 5.56, "band_gap_eV": 3.35, "gap_is_direct": false, "least_direct_gap_eV": 3.38, "density_g_per_cm3": 5.89, "volume_Å3_per_atom": 15.58, "magnetic_order": "none", "dimensions_of_bonding": 3, "is_polar": false, "nearest_neighbours_Å": {"Be–O": 1.68, "Ba–O": 2.67}, "neighbours": {"Ba1": "7 O at 2.67 to 2.89 Å", "Ba2": "7 O at 2.68 to 2.76 Å", "Be": "4 O (1 at 1.68, 2 at 1.69 and 1 at 1.75 Å) [BeO₄ tetrahedron, angles 105 to 114°]", "O1": "2 Be at 1.69 Å (166° apart) and 4 Ba (2 at 2.69 and 2 at 2.89 Å)", "O2": "1 Be at 1.75 Å and 5 Ba at 2.67 to 2.77 Å", "O3": "1 Be at 1.68 Å and 5 Ba at 2.72 to 2.80 Å"}, "shortest_distances_of_other_pairs_Å": {"Ba–Be": 2.98, "Be–Be": 3.35, "Ba–Ba": 3.38}, "lowest_mixture_of_other_formulas": [{"formula": "Ba3BeO4", "space_group": "R-3c", "share_of_atoms": 0.667, "formation_energy_eV_per_atom": -2.856, "structure_is_from": "our own calculations"}, {"formula": "BaBeO2", "space_group": "Cmce", "share_of_atoms": 0.333, "formation_energy_eV_per_atom": -2.917, "structure_is_from": "our own calculations"}], "energy_above_that_mixture_meV_per_atom": 52}, "structure": {"cell": {"a": 5.49, "b": 11.23, "c": 12.129}, "sites": [["Ba", "8f", 0, 0.0612, 0.1473], ["Ba", "8f", 0, 0.1463, 0.5808], ["Be", "8f", 0, 0.2395, 0.3292], ["O", "8e", 0.25, 0.2582, 0.25], ["O", "8f", 0, 0.089, 0.3662], ["O", "8f", 0, 0.1674, 0.9381]], "relaxed_in": "r²SCAN", "before_relaxation": {"source": "a guess, made by putting other elements into another crystal's structure, and relaxing or resizing it with learned potentials", "space_group": "Cmce", "cell": {"a": 5.469, "b": 11.318, "c": 12.063}, "sites": [["Ba", "8f", 0, 0.062, 0.1467], ["Ba", "8f", 0, 0.1464, 0.5808], ["Be", "8f", 0, 0.2392, 0.3294], ["O", "8e", 0.25, 0.2572, 0.25], ["O", "8f", 0, 0.0891, 0.3661], ["O", "8f", 0, 0.168, 0.9377]]}}, "notes_on_the_results": {"notes": ["Through its 7 O, Ba1 shares faces with 3 Ba and 1 Be, edges with 5 Ba and 2 Be, and corners with 7 Ba and 2 Be. Through its 7 O, Ba2 shares a face with 1 Ba, edges with 7 Ba and 4 Be, and corners with 9 Ba and 1 Be. Through its 4 O, Be shares a face with 1 Ba, edges with 6 Ba, and corners with 3 Ba and 2 Be (Be–O–Be 166°).", "The relaxed crystal is itself among the listed phases, one built by analogy with a form of Ba₂ZnO₃.", "No moments survive from a start with parallel spins.", "The band gap is indirect, from Γ to a point near k = (0, 0.45, 0). At their nearest, the two edges' k-points lie 0.25 Å⁻¹ apart. The least direct gap lies at the zone-boundary point k = (0, 1, 0). Here k is in the reciprocal axes of the conventional cell."]}, "run_times": {"relaxation_and_ground_state": ["The learned potential PET-MAD, first guess at the structure, which DFT may not use (24 atoms): 11 s on 4 vCPUs (AMD EPYC).", "r²SCAN single point (24 atoms, 24 k-points, spin-polarised): 31 s on 4 vCPUs (Intel Xeon).", "r²SCAN single point (24 atoms, 147 k-points): 14 s on 16 vCPUs (Intel Xeon).", "r²SCAN relaxation (24 atoms, 24 k-points, 6 steps): 13 s on 16 vCPUs (Intel Xeon).", "r²SCAN single point with band energies (24 atoms, 24 k-points, bands at 57 k-points): 11 s on 16 vCPUs (Intel Xeon).", "r²SCAN single point with band energies (24 atoms, 24 k-points, bands at 15 k-points): 32 s on 4 vCPUs (Intel Xeon).", "Together these used 15 vCPU-minutes."]}}